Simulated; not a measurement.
{"formula": "Ba3V2Se3S4", "space_group": "P6_3", "property": "magnetic ground state among collinear orders", "method": {"name": "r²SCAN+rVV10", "program": "dft", "known_error": "On insulators without a U in our tests, it told rightly whether a magnet has a net moment or is an antiferromagnet in 124 of 135, missed measured ordered moments by 0.4 μB on average, and gave an order to 9 of 22 that really have none. Its competing phases and elements may have used one too. Put on one zero, their energies agreed within 0.13 meV per atom in nine of ten, but about one magnetic run in fifty ended in another state."}, "notes": ["The moments are spins alone, and a site's is that within a sphere whose radius is about 0.4 of its atom's shortest bond.", "A label such as V1 counts that element's sites, in the structure's order."], "caution": "Some of these results are doubtful; see the notes after them.", "values": {"magnetic_order": "ferromagnetic", "kind_of_order_is_decided_in_this_method": false, "net_moment_μB_per_formula_unit": 2.0, "magnetisation_T": 0.072, "site_moments_μB": {"V1": 1.73, "S2": -0.03}, "list_of_orders_from_another_structure_or_filling": [{"order": "parallel spins", "energy_meV_per_magnetic_atom": 0}, {"order": "spins opposed in none of the V1–V1 pairs at 2.99 Å, all at 11.21 Å and none at 11.23 Å", "energy_meV_per_magnetic_atom": 0.2}, {"order": "spins opposed in none of the V1–V1 pairs at 2.99 Å, none at 11.21 Å and all at 11.23 Å", "energy_meV_per_magnetic_atom": 0.2}, {"order": "spins opposed in half of the V1–V1 pairs at 2.99 Å, all at 11.21 Å and all at 11.23 Å", "energy_meV_per_magnetic_atom": 25}, {"order": "spins opposed in all of the V1–V1 pairs at 2.99 Å, none at 11.21 Å and none at 11.23 Å", "energy_meV_per_magnetic_atom": 63}]}, "structure": {"cell": {"a": 11.228, "c": 5.971}, "sites": [["Ba", "6c", 0.1482, 0.3643, 0], ["V", "2a", 0, 0, 0.2316], ["V", "2b", "1/3", "2/3", 0.5388], ["Se", "6c", 0.112, 0.577, 0.6578], ["S", "2b", "1/3", "2/3", 0.1836], ["S", "6c", 0.0808, 0.2015, 0.481]], "relaxed_in": "r²SCAN+rVV10", "starting_structure": "a guess, made by putting other elements into another crystal's structure, and relaxing or resizing it with learned potentials"}, "ground_state": {"method": "r²SCAN+rVV10", "program": "dft", "energy_above_hull_meV_per_atom": 0}, "notes_on_the_results": {"notes": ["By their coarse meshes of k-points, the list's energies can be several meV off.", "The runs in the list of orders had another structure, spin state or filling of the orbitals than the ground state, so their energies don't measure the coupling of its spins.", "The magnetic order is undecided, since the lowest states are too close to rank with confidence. One of them has opposed spins and no net moment, and the values are for another.", "This is the lowest state found from 16 collinear starts. The list's distances and energies, per magnetic atom, are from rougher runs with fewer k-points, on one structure close to the final one. With the two compared states relaxed and with the full k-points, the best other state lies 0.2 meV per magnetic atom higher. The atoms that count as magnetic here are half of the V.", "Parallel spins gain 26 meV per magnetic atom on leaving the crystal's symmetry, under which the electrons share a degenerate level's orbitals equally. That comes from filling some of those orbitals rather than others, together with the distortion, and mostly from the filling if the atoms hardly move.", "A distortion to a lower symmetry shifts atoms by up to 0.02 Å, which is averaged out in the structure that is given. Before that averaging, V1 has 6 S (3 at 2.46, 1 at 2.47 and 2 at 2.49 Å).", "Calculated moments can open a gap as narrow as this crystal's in one that is really a metal, as r²SCAN's do in TaSe₂, though a real gap may also be wider."]}}